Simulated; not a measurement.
{"series": "On NiF₂(110), one Ni atom takes one py after another", "what_changes": "their number", "about": "These values are gathered from the members' own records, and the series may have further members that aren't given here. A pair of members is compared in the methods that have both. The methods disagree on it if two put it in opposite orders, each by more than any stated margin, and it's otherwise too close to tell if one is within that margin. Signs are counted likewise. A percentage is null where the mean size is within the margin. Agreement between methods doesn't show that they're right.", "quantities": [{"quantity": "the energy to take up the last ligand, in eV", "methods_and_checks": ["A model of a step in thermal atomic layer etching. Materials and reagents are varied systematically, so this pair needn't be a known or workable etch. Each value is the energy of its equation's right side less the left, so a large positive one is a very unfavourable step. What isn't in square brackets is a gas. Each gas is the one written molecule, though some would condense or form dimers, as those of Al and Ga do strongly. Plane-wave PAW DFT, with no zero-point terms. Learned potentials proposed the structures, r²SCAN+rVV10 converged them, and any other method is a single point on those. RPBE has no dispersion term, so can put a state that dispersion binds, as it does a large adsorbed molecule, far too high. This sort of step hasn't been checked against measurements on surfaces. With two or more ligands on the atom, one search alone can miss a far lower form. "], "members": [{"member": "1", "note": "[surface] + pyridine → [Ni with 1 py]. py is pyridine.", "r²SCAN+rVV10": -2.01, "HSE06-D3(BJ)": -1.83, "rev-vdW-DF2": -1.85, "RPBE": -0.95, "ωB97M-V": -1.91}, {"member": "2", "note": "[Ni with 1 py] + pyridine → [Ni with 2 py]. py is pyridine. By DFT, the surface with 2 py on its Ni atom is metastable by about 1.4 eV. HSE06-D3(BJ) and rev-vdW-DF2 are less sure here. Its own record lists a doubt.", "r²SCAN+rVV10": -0.43, "HSE06-D3(BJ)": -0.37, "rev-vdW-DF2": -0.5, "RPBE": 0.34, "ωB97M-V": -0.46}], "agreement": {"margin": 0.03, "all methods but RPBE": {"on_each_member's_sign": {"agree": 2, "disagree": 0}, "on_each_pair's_order": {"agree": 1, "disagree": 0}}, "all methods": {"on_each_member's_sign": {"agree": 1, "disagree": 1}, "on_each_pair's_order": {"agree": 1, "disagree": 0}}, "HSE06-D3(BJ) against r²SCAN+rVV10": {"on_each_member's_sign": {"agree": 2, "disagree": 0}, "on_each_pair's_order": {"agree": 1, "disagree": 0}, "mean_difference": 0.12, "mean_absolute_difference_as_percent_of_the_mean_size": 9.8, "mean_absolute_difference_in_changes_between_members_as_percent_of_their_mean_size": 7.6}, "rev-vdW-DF2 against r²SCAN+rVV10": {"on_each_member's_sign": {"agree": 2, "disagree": 0}, "on_each_pair's_order": {"agree": 1, "disagree": 0}, "mean_difference": 0.045, "mean_absolute_difference_as_percent_of_the_mean_size": 9.4, "mean_absolute_difference_in_changes_between_members_as_percent_of_their_mean_size": 14.6}, "ωB97M-V against r²SCAN+rVV10": {"on_each_member's_sign": {"agree": 2, "disagree": 0}, "on_each_pair's_order": {"agree": 1, "disagree": 0}, "mean_difference": 0.035, "mean_absolute_difference_as_percent_of_the_mean_size": 5.3, "mean_absolute_difference_in_changes_between_members_as_percent_of_their_mean_size": 8.2}, "RPBE against r²SCAN+rVV10": {"on_each_member's_sign": {"agree": 1, "disagree": 1}, "on_each_pair's_order": {"agree": 1, "disagree": 0}, "mean_difference": 0.915, "mean_absolute_difference_as_percent_of_the_mean_size": 75.0, "mean_absolute_difference_in_changes_between_members_as_percent_of_their_mean_size": 18.4}}}, {"quantity": "the energy for the atom to leave with its ligands, in eV", "methods_and_checks": ["A model of a step in thermal atomic layer etching. Materials and reagents are varied systematically, so this pair needn't be a known or workable etch. Each value is the energy of its equation's right side less the left, so a large positive one is a very unfavourable step. What isn't in square brackets is a gas. Each gas is the one written molecule, though some would condense or form dimers, as those of Al and Ga do strongly. Plane-wave PAW DFT, with no zero-point terms. Learned potentials proposed the structures, r²SCAN+rVV10 converged them, and any other method is a single point on those. RPBE has no dispersion term, so can put a state that dispersion binds, as it does a large adsorbed molecule, far too high. This sort of step hasn't been checked against measurements on surfaces. With two or more ligands on the atom, one search alone can miss a far lower form. "], "members": [{"member": "1", "note": "[Ni with 1 py] → [vacancy] + NiF₂(py). In r²SCAN+rVV10 the vacancy can heal by 0.9 eV. HSE06-D3(BJ) is less sure here.", "r²SCAN+rVV10": 5.97, "HSE06-D3(BJ)": 5.42, "rev-vdW-DF2": 4.57, "RPBE": 2.62, "ωB97M-V": 5.91}, {"member": "2", "note": "[Ni with 2 py] → [vacancy] + NiF₂(py)₂. In r²SCAN+rVV10 another spin of NiF₂(py)₂ lies within 0.3 eV, which the other methods didn't calculate and may prefer. The Ni ion's spin changes, on which methods differ much. By DFT, the surface with 2 py on its Ni atom is metastable by about 1.4 eV. In r²SCAN+rVV10 the vacancy can heal by 0.9 eV. HSE06-D3(BJ) and rev-vdW-DF2 are less sure here. Its own record lists a doubt.", "r²SCAN+rVV10": 5.0, "HSE06-D3(BJ)": 4.74, "rev-vdW-DF2": 3.35, "RPBE": 1.28, "ωB97M-V": 5.26}], "agreement": {"margin": 0.03, "all methods but RPBE": {"on_each_member's_sign": {"agree": 2, "disagree": 0}, "on_each_pair's_order": {"agree": 1, "disagree": 0}}, "all methods": {"on_each_member's_sign": {"agree": 2, "disagree": 0}, "on_each_pair's_order": {"agree": 1, "disagree": 0}}, "HSE06-D3(BJ) against r²SCAN+rVV10": {"on_each_member's_sign": {"agree": 2, "disagree": 0}, "on_each_pair's_order": {"agree": 1, "disagree": 0}, "mean_difference": -0.405, "mean_absolute_difference_as_percent_of_the_mean_size": 7.4, "mean_absolute_difference_in_changes_between_members_as_percent_of_their_mean_size": 29.9}, "rev-vdW-DF2 against r²SCAN+rVV10": {"on_each_member's_sign": {"agree": 2, "disagree": 0}, "on_each_pair's_order": {"agree": 1, "disagree": 0}, "mean_difference": -1.52, "mean_absolute_difference_as_percent_of_the_mean_size": 27.8, "mean_absolute_difference_in_changes_between_members_as_percent_of_their_mean_size": 25.8}, "ωB97M-V against r²SCAN+rVV10": {"on_each_member's_sign": {"agree": 2, "disagree": 0}, "on_each_pair's_order": {"agree": 1, "disagree": 0}, "mean_difference": 0.1, "mean_absolute_difference_as_percent_of_the_mean_size": 2.9, "mean_absolute_difference_in_changes_between_members_as_percent_of_their_mean_size": 33.0}, "RPBE against r²SCAN+rVV10": {"on_each_member's_sign": {"agree": 2, "disagree": 0}, "on_each_pair's_order": {"agree": 1, "disagree": 0}, "mean_difference": -3.53, "mean_absolute_difference_as_percent_of_the_mean_size": 64.4, "mean_absolute_difference_in_changes_between_members_as_percent_of_their_mean_size": 38.1}}}, {"quantity": "the energy of the whole removal from this site, in eV", "methods_and_checks": ["A model of a step in thermal atomic layer etching. Materials and reagents are varied systematically, so this pair needn't be a known or workable etch. Each value is the energy of its equation's right side less the left, so a large positive one is a very unfavourable step. What isn't in square brackets is a gas. Each gas is the one written molecule, though some would condense or form dimers, as those of Al and Ga do strongly. Plane-wave PAW DFT, with no zero-point terms. Learned potentials proposed the structures, r²SCAN+rVV10 converged them, and any other method is a single point on those. RPBE has no dispersion term, so can put a state that dispersion binds, as it does a large adsorbed molecule, far too high. This sort of step hasn't been checked against measurements on surfaces. With two or more ligands on the atom, one search alone can miss a far lower form. "], "members": [{"member": "1", "note": "[surface] + pyridine → [vacancy] + NiF₂(py). In r²SCAN+rVV10 the vacancy can heal by 0.9 eV. HSE06-D3(BJ) is less sure here.", "r²SCAN+rVV10": 3.96, "HSE06-D3(BJ)": 3.59, "rev-vdW-DF2": 2.71, "RPBE": 1.67, "ωB97M-V": 4.0}, {"member": "2", "note": "[surface] + 2 pyridine → [vacancy] + NiF₂(py)₂. In r²SCAN+rVV10 another spin of NiF₂(py)₂ lies within 0.3 eV, which the other methods didn't calculate and may prefer. The Ni ion's spin changes, on which methods differ much. In r²SCAN+rVV10 the vacancy can heal by 0.9 eV. HSE06-D3(BJ) and rev-vdW-DF2 are less sure here. Its own record lists a doubt.", "r²SCAN+rVV10": 2.56, "HSE06-D3(BJ)": 2.55, "rev-vdW-DF2": 1.0, "RPBE": 0.67, "ωB97M-V": 2.89}], "agreement": {"margin": 0.03, "all methods but RPBE": {"on_each_member's_sign": {"agree": 2, "disagree": 0}, "on_each_pair's_order": {"agree": 1, "disagree": 0}}, "all methods": {"on_each_member's_sign": {"agree": 2, "disagree": 0}, "on_each_pair's_order": {"agree": 1, "disagree": 0}}, "HSE06-D3(BJ) against r²SCAN+rVV10": {"on_each_member's_sign": {"agree": 2, "disagree": 0}, "on_each_pair's_order": {"agree": 1, "disagree": 0}, "mean_difference": -0.19, "mean_absolute_difference_as_percent_of_the_mean_size": 5.8, "mean_absolute_difference_in_changes_between_members_as_percent_of_their_mean_size": 25.7}, "rev-vdW-DF2 against r²SCAN+rVV10": {"on_each_member's_sign": {"agree": 2, "disagree": 0}, "on_each_pair's_order": {"agree": 1, "disagree": 0}, "mean_difference": -1.41, "mean_absolute_difference_as_percent_of_the_mean_size": 43.1, "mean_absolute_difference_in_changes_between_members_as_percent_of_their_mean_size": 22.1}, "ωB97M-V against r²SCAN+rVV10": {"on_each_member's_sign": {"agree": 2, "disagree": 0}, "on_each_pair's_order": {"agree": 1, "disagree": 0}, "mean_difference": 0.185, "mean_absolute_difference_as_percent_of_the_mean_size": 5.7, "mean_absolute_difference_in_changes_between_members_as_percent_of_their_mean_size": 20.7}, "RPBE against r²SCAN+rVV10": {"on_each_member's_sign": {"agree": 2, "disagree": 0}, "on_each_pair's_order": {"agree": 1, "disagree": 0}, "mean_difference": -2.09, "mean_absolute_difference_as_percent_of_the_mean_size": 64.1, "mean_absolute_difference_in_changes_between_members_as_percent_of_their_mean_size": 28.6}}}, {"quantity": "the energy of the whole removal from the bulk crystal, in eV", "methods_and_checks": ["A model of a step in thermal atomic layer etching. Materials and reagents are varied systematically, so this pair needn't be a known or workable etch. Each value is the energy of its equation's right side less the left, so a large positive one is a very unfavourable step. What isn't in square brackets is a gas. Each gas is the one written molecule, though some would condense or form dimers, as those of Al and Ga do strongly. Plane-wave PAW DFT, with no zero-point terms. Learned potentials proposed the structures, r²SCAN+rVV10 converged them, and any other method is a single point on those. RPBE has no dispersion term, so can put a state that dispersion binds, as it does a large adsorbed molecule, far too high. This sort of step hasn't been checked against measurements on surfaces. With two or more ligands on the atom, one search alone can miss a far lower form. "], "members": [{"member": "1", "note": "[Ni's share of the crystal] + pyridine → NiF₂(py).", "r²SCAN+rVV10": 1.99, "HSE06-D3(BJ)": 1.77, "rev-vdW-DF2": 1.19, "RPBE": 0.58, "ωB97M-V": 2.01}, {"member": "2", "note": "[Ni's share of the crystal] + 2 pyridine → NiF₂(py)₂. In r²SCAN+rVV10 another spin of NiF₂(py)₂ lies within 0.3 eV, which the other methods didn't calculate and may prefer. The Ni ion's spin changes, on which methods differ much. Its own record lists a doubt.", "r²SCAN+rVV10": 0.6, "HSE06-D3(BJ)": 0.73, "rev-vdW-DF2": -0.52, "RPBE": -0.42, "ωB97M-V": 0.9}], "agreement": {"margin": 0.03, "all methods but RPBE": {"on_each_member's_sign": {"agree": 1, "disagree": 1}, "on_each_pair's_order": {"agree": 1, "disagree": 0}}, "all methods": {"on_each_member's_sign": {"agree": 1, "disagree": 1}, "on_each_pair's_order": {"agree": 1, "disagree": 0}}, "HSE06-D3(BJ) against r²SCAN+rVV10": {"on_each_member's_sign": {"agree": 2, "disagree": 0}, "on_each_pair's_order": {"agree": 1, "disagree": 0}, "mean_difference": -0.045, "mean_absolute_difference_as_percent_of_the_mean_size": 13.5, "mean_absolute_difference_in_changes_between_members_as_percent_of_their_mean_size": 25.2}, "rev-vdW-DF2 against r²SCAN+rVV10": {"on_each_member's_sign": {"agree": 1, "disagree": 1}, "on_each_pair's_order": {"agree": 1, "disagree": 0}, "mean_difference": -0.96, "mean_absolute_difference_as_percent_of_the_mean_size": 74.1, "mean_absolute_difference_in_changes_between_members_as_percent_of_their_mean_size": 23.0}, "ωB97M-V against r²SCAN+rVV10": {"on_each_member's_sign": {"agree": 2, "disagree": 0}, "on_each_pair's_order": {"agree": 1, "disagree": 0}, "mean_difference": 0.16, "mean_absolute_difference_as_percent_of_the_mean_size": 12.4, "mean_absolute_difference_in_changes_between_members_as_percent_of_their_mean_size": 20.1}, "RPBE against r²SCAN+rVV10": {"on_each_member's_sign": {"agree": 1, "disagree": 1}, "on_each_pair's_order": {"agree": 1, "disagree": 0}, "mean_difference": -1.22, "mean_absolute_difference_as_percent_of_the_mean_size": 93.8, "mean_absolute_difference_in_changes_between_members_as_percent_of_their_mean_size": 28.1}}}]}